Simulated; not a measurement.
{"formula": "Fr2AuO2", "space_group": "I4/mmm", "property": "orbital make-up of the electronic states", "method": {"name": "r²SCAN+rVV10, with Löwdin's projections of the states", "program": "our DFT code", "known_error": "In our tests on 61 crystals, our DFT code and VASP agreed within 0.05 eV on a centre and 1 point on a share nine times in ten, but another choice of orbitals often changes a share by 10 to 60% of itself, and typically moves a centre by 0.1 eV, or by 0.3 for an early metal's d and 0.7 for a metal's p."}, "notes": ["Our DFT code projects the states on free atoms' orbitals, made orthogonal by Löwdin's method, and our own script averages over energy, so counts and shares are approximate.", "A shell's centre is the mean energy of the middle 80% of its filled states, over all its element's atoms, and its marks are the means around their 10% and 90% points. Its count includes its share of the bonds, so a formally empty shell has one too.", "What a shell has below the lowest energy that is counted, as in the 2s bands of N, O and F, is left out, so its count can be short.", "Energies are from the Fermi level, and states are counted down to −12 eV. A shell may have gaps between its marks, so its centre is a mean and needn't be a level. Weight in a distant band can pull a mark far out, and the centre too.", "Densities of states are of both spins, and are converged to about 5%, except beside narrow peaks and in dips. Those at the Fermi level are averaged over about 0.1 eV, so beside a steep edge they take in its tail.", "The empty d shell of Fr isn't projected on, though those of Ca, Sr and Ba are. So the other atoms' figures take in part of that weight, and can read up to about a fifth higher than they would beside one of those three.", "The rest of the states lies in shells that aren't named, such as most elements' outer s, or in no orbital, as between the atoms. Most metals' empty p shells aren't projected on, so their neighbours' counts and shares take in part of that weight.", "These states are calculated without spin–orbit coupling, which would split Au 5d.", "The remaining notes are on the crystal's structure and ground state.", "Nearly all the compounds of Fr from which the hull is built are copies of like elements' compounds, so a missing competing phase is likelier than usual.", "Without a U, r²SCAN+rVV10 can turn an insulating oxide or halide with moments into a metal.", "r²SCAN+rVV10 can give a metal moments that are too large, or that the real one lacks, and can choose the wrong order."], "caution": "The crystal's structure or ground state is in some doubt; see the notes after the results.", "structure": {"cell": {"a": 4.432, "c": 14.309}, "sites": [["Fr", "4e", 0, 0, 0.3474], ["Au", "2a", 0, 0, 0], ["O", "4e", 0, 0, 0.1339]], "relaxed_in": "r²SCAN+rVV10", "starting_structure": "a guess, made by putting other elements into another crystal's structure, with its cell estimated from like compounds, by learned potentials and a fit to DFT's volumes"}, "values": {"filled_shells": {"Au 5d": {"electrons_per_atom": 9.1, "centre_eV": -3.94, "lower_mark_eV": -5.6, "upper_mark_eV": -1.8}, "O 2p": {"electrons_per_atom": 5.0, "centre_eV": -2.6, "lower_mark_eV": -5.9, "upper_mark_eV": -0.6}}, "states_at_the_fermi_level_per_eV_per_atom": 0.4, "mean_states_per_eV_per_atom_in_ranges_from_the_fermi_level": {"−1.5 to 0 eV": 0.48, "−0.3 to 0 eV": 0.57, "0 to 0.3 eV": 0.49, "0 to 1.5 eV": 0.13}, "shares_at_the_fermi_level_percent": {"O 2p": 69, "Au 5d": 25, "the rest": 6}, "states_at_the_fermi_level_per_eV_per_atom_of_its_element": {"Au 5d": 0.49, "O 2p": 0.69}}, "ground_state": {"method": "r²SCAN+rVV10", "program": "our DFT code", "energy_above_hull_meV_per_atom": 6, "magnetic_order": "ferromagnetic", "kind_of_order_is_decided_in_this_method": false}, "notes_on_the_results": {"notes": ["Within 1.5 eV of the Fermi level the density of states, per eV and atom and averaged over about 0.1 eV, is highest (0.82) at −1.15 eV. It stays above half of that from −1.48 to −1.02 eV. Within 1.5 eV of the Fermi level it is lowest (0.000) at +1.45 eV.", "The remaining notes are on the crystal's structure and ground state.", "A distortion to a lower symmetry strains the crystal by up to 1.6%, which is averaged out in the structure that is given."]}, "run_times": {"this_property": ["Our DFT code, r²SCAN+rVV10 single point with density of states (5 atoms, 9×9×9 k-mesh, 16×16×16 k-mesh for the density of states, spin-polarised): 89 s on 16 vCPUs (Intel Xeon)."]}}